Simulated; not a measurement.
{"formula": "FrMn5Se8", "space_group": "C2/m", "property": "plasma frequency and Fermi velocity", "method": {"name": "r²SCAN", "program": "The DFT code and BoltzTraP2 26.3.1", "known_error": "In our tests on 28 metals, its plasma frequencies missed the measured ones by 13% in the median and were mostly too high, most of all in the magnets Fe and FeSn, at 1.7 and 2.6 times the measured."}, "notes": ["BoltzTraP2 interpolated the bands from 4222 irreducible k-points. The sums over the Fermi surface are at 300 K, without spin–orbit coupling. The plasma frequency is Drude's, unscreened. All electrons are taken to have one mean free path λ, which isn't calculated. Correlations that make electrons heavier are left out.", "These are the figures of the magnetic order that is given, and can change much with that order.", "The remaining notes are on the crystal's structure and ground state.", "Nearly all the compounds of Fr from which the hull is built are copies of like elements' compounds, so a missing competing phase is likelier than usual.", "Without a U, r²SCAN can turn an insulating sulfide or selenide with moments into a metal, as r²SCAN did GaV₄S₈ in our tests, though most such metals had no gap in HSE06 either.", "r²SCAN can give a metal moments that are too large, or that the real one lacks, and can choose the wrong order.", "r²SCAN's large moments on Mn made several metals' volumes over 5% too large in our tests."], "structure": {"cell": {"a": 19.183, "b": 3.779, "c": 9.355, "beta": 104.74}, "sites": [["Fr", "2a", 0, 0, 0], ["Mn", "2d", 0, 0.5, 0.5], ["Mn", "4i", 0.1601, 0, 0.4843], ["Mn", "4i", 0.206, 0, 0.8395], ["Se", "4i", 0.0737, 0, 0.6556], ["Se", "4i", 0.2601, 0, 0.342], ["Se", "4i", 0.3312, 0, 0.0134], ["Se", "4i", 0.4135, 0, 0.6617]], "relaxed_in": "r²SCAN", "starting_structure": "a guess, made by putting other elements into another crystal's structure, with its cell estimated from like compounds, by learned potentials and a fit to DFT's volumes"}, "values": {"plasma_frequency_eV": 1.49, "rms_fermi_velocity_1e5_m_per_s": 1.94, "resistivity_times_mean_free_path_1e-16_ohm_m2": 50.2, "lowest_plasma_frequency_eV": 1.18, "highest_plasma_frequency_eV": 1.88, "resistivity_times_mean_free_path_along_best_axis_1e-16_ohm_m2": 38.4, "resistivity_times_mean_free_path_along_worst_axis_1e-16_ohm_m2": 61.5, "spin_polarisation_of_current_percent": 100}, "ground_state": {"method": "r²SCAN", "program": "dft", "energy_above_hull_meV_per_atom": 22, "magnetic_order": "ferromagnetic"}, "notes_on_the_results": {"notes": ["The plasma frequency is 1.88 eV along b, 1.33 at 29° from [101] and 1.18 at 10° from [10−1], with a root mean square of 1.49.", "The resistivity times λ is 38.4 × 10⁻¹⁶ Ω m² along b, 57.4 at 30° from [101] and 61.5 at 9° from [10−1], with a harmonic mean of 50.2.", "The mean plasma frequency is 1.49 eV for the majority spin and 0.00 eV for the minority spin, which add in squares. In these sums the two spins have 0.53 and 0.00 states per eV and atom. With one relaxation time, the current's spin polarisation is 100%, in favour of the majority spin."]}, "run_times": {"this_property": ["r²SCAN single point with band energies, 22 runs (14 atoms, 432 k-points, spin-polarised): from 4.4 min (bands at 338 k-points) to 9.7 min (bands at 423 k-points) on 16 vCPUs (Intel Xeon), summing to 2.2 h.", "BoltzTraP2, band interpolation and Boltzmann transport, 4 runs (14 atoms): from 2 s (10 bands, 176 irreducible k-points) to 8 s (10 bands, 1,352 irreducible k-points) on 4 vCPUs (AMD EPYC), summing to 17 s.", "BoltzTraP2, band interpolation and Boltzmann transport (14 atoms, 10 bands, 4,222 irreducible k-points): 45 s on 32 vCPUs (AMD EPYC).", "Together these used 36 vCPU-hours."]}}